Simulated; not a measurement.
{"formula": "Rb4PoO4", "space_group": "P-1", "property": "Bader charges", "method": {"name": "r²SCAN, with Bader's analysis of the density", "program": "our DFT code", "known_error": "In our tests on over 100 crystals, our DFT code's and VASP's mean charges of an element differed by 0.01 e in the median, and by about 0.3 e at most, in perchlorates, where our DFT code's match a calculation with all the electrons."}, "notes": ["Sites are numbered by element in the order of the structure's list, and are given only where an element's atoms differ by 0.05 e or more.", "A Bader charge is not an oxidation state: in a salt it's usually smaller, and in an alloy it also counts how the atoms share the space.", "Our own script averages the atoms' charges, and gives any maximum of the density on a bond between two like atoms of a non-metal or metalloid to those atoms.", "The values leave out spin–orbit coupling.", "The remaining notes are on the crystal's structure and ground state.", "Nearly all the compounds of Po from which the hull is built are copies of like elements' compounds, so a missing competing phase is likelier than usual.", "With spin–orbit coupling a gap in r²SCAN is usually too narrow, so it needn't be nearer the real one than the gap without."], "caution": "The crystal's structure or ground state is in some doubt; see the notes after the results.", "values": {"mean_charges_e": {"Rb": 0.82, "Po": 2.02, "O": -1.32}, "charges_of_unlike_sites_e": {"O1": -1.34, "O2": -1.27, "O3": -1.36, "O4": -1.32}, "mean_basin_volumes_Å3": {"Rb": 27.2, "Po": 24.2, "O": 19.1}}, "structure": {"cell": {"a": 6.955, "b": 7.03, "c": 10.243, "alpha": 74.67, "beta": 70.93, "gamma": 64.51}, "sites": [["Rb", "2i", -0.0013, 0.2248, 0.0526], ["Rb", "2i", 0.07, 0.263, 0.667], ["Rb", "2i", 0.2605, 0.7321, 0.5387], ["Rb", "2i", 0.4616, 0.7011, 0.1226], ["Po", "2i", 0.3621, 0.1841, 0.2742], ["O", "2i", 0.1456, 0.028, 0.2961], ["O", "2i", 0.2175, 0.4249, 0.136], ["O", "2i", 0.3285, 0.4128, 0.3947], ["O", "2i", 0.3401, 0.9438, 0.8711]], "relaxed_in": "r²SCAN", "starting_structure": "a guess, made by putting other elements into another crystal's structure, with its cell estimated from like compounds, by learned potentials and a fit to DFT's volumes"}, "ground_state": {"method": "r²SCAN", "program": "our DFT code", "energy_above_hull_meV_per_atom": 0, "magnetic_order": "none"}, "notes_on_the_results": {"notes": ["The remaining notes are on the crystal's structure and ground state.", "Spin–orbit coupling narrows the gap in r²SCAN little, if at all. In our tests on such compounds of Pb, Bi or Po, that gap was typically 20 to 30% narrower than HSE06's, which may itself be too wide."]}, "run_times": {"this_property": ["Our DFT code, r²SCAN single point with Bader charges (18 atoms, 108 k-points): 11 s on 16 vCPUs (AMD EPYC)."]}}